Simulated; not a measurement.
{"material": "Fm-3m CoSi₂(110) on I4₁/a SrMoO₄(001)", "family": "metals on semiconductors and insulators", "design": {"substrate": "SrMoO4", "film": "CoSi2", "fit": 1}, "method": "One abrupt interface between two stoichiometric slabs in vacuum, at 0 K, with the film strained to the substrate. Indices are on the axes of each space group's standard setting. Each crystal was relaxed beforehand in r²SCAN+rVV10 in VASP. The learned potential PET-MAD ranked its faces and endings, and with D3 chose the arrangement, and but for magnetic metals and some other magnets set the film's thinning and inner displacements and each slab's far face, which DFT holds as they are. r²SCAN+rVV10 in our DFT code (PAW, 480 eV, dipole correction) relaxed up to 6 Å on each side of the interface, and the same atoms of each slab alone, for up to three pairs of endings. The values are those of the pair with the highest work of separation less the cost of its two cuts, which is the potential's less what the bare slabs gain in DFT. Band edges are those of the unstrained bulk crystals in HSE06, plus any spin–orbit shift from r²SCAN in VASP, lined up by the atoms' potentials in each slab's middle, and followed to the interface along any field there.", "check_against_measurements": {"summary": "The barriers were compared with published measurements on 249 pairs, whatever face was measured and with a pair's two barriers related by its measured gap, and were 0.45 eV off for electrons and 0.53 for holes (root mean square), with the largest misses on wide gaps. Their differences between two substrates under one metal beat predicting none, though for electrons only narrowly without the gaps of over 5 eV, but those between two metals on one substrate didn't: they were 0.44 eV off against 0.38, though 70% of those measured at 0.2 eV or more had the right sign. The works were compared with those of 62 pairs, mostly from liquid drops on ceramics or glass and then raised by 28% (the median by which the solid metals' calculated surface energies exceed their liquids' measured surface tensions), and were 0.76 J/m² too high on average, most of all on nitrides, SiC and diamond, and their differences were worse than predicting none (1.04 against 0.54 J/m²). The dipole is unchecked. Where two metals' barriers were calculated to differ by 0.65 eV or more, the measured difference was typically a third of that, so a ranking of metals is the calculation's, and may not hold in real contacts. The 25 electron barriers that were calculated at 0.6 eV or less, with 1.5 eV or more for holes, were 0.5 eV too low on average. About a fifth of the library was added after this comparison: most of its magnets, ordered alloys and semimetals, every crystal of over 24 atoms, and those with Pr, Nd or a noble gas. Eleven electron barriers with those metals, seven of them Cr's, were then 0.77 eV off, or 0.43 without Cr on BN, which was 2.2 eV too low. Three more were stopped unfinished.", "properties": {"electron barrier": {"bar": "missed, with an error in a change of substrate of 0.63 eV, against a bar of 0.40 and 1.31 for predicting no change", "least_change_taken_as_resolved": "0.65 eV"}, "hole barrier": {"bar": "missed, with an error in a change of substrate of 0.80 eV, against a bar of 0.40 and 1.71 for predicting no change", "least_change_taken_as_resolved": "0.8 eV"}}, "failed": {"a barrier's change between two metals on one substrate": "an error of 0.44 eV, against a bar of 0.40 and 0.38 for predicting no change", "work of separation": "an error in a change of 1.04 J/m², against a bar of 0.45 and 0.54 for predicting no change"}}, "known_limit": "Against measurements of liquid metals on crystals with a gap, this method's works of separation did worse than predicting no change. They are those of ideal, clean faces, and can be many times the measured ones, above all on diamond, SiC and nitrides. Our DFT code often warns that a k-mesh, which is shifted off Γ, lacks the crystal's symmetry. For 107 bulk crystals with that warning, the HSE06 gaps were within 0.1 eV of VASP's. Its effect on the slabs is untested.", "warnings": ["Nothing tests how far the two crystals would react in time, or whether this interface could be grown. Other faces, endings or oxygen contents can give very different values."], "substrate": {"formula": "SrMoO4", "space_group": "I4_1/a", "lattice_lengths_A": [5.392, 5.392, 11.893], "face": "(001)", "cells_in_the_ending": 1, "outer_planes_before_relaxing": "O₂, SrMo at 1.0 Å, O₂ at 2.0 Å, O₂ at 3.0 Å", "on_the_relaxed_bare_face": "each element's outermost atom lies at a depth of 0.0 Å for O, 1.0 Å for Sr and 1.0 Å for Mo", "hse06_gap_eV": 5.18, "r2scan_rvv10_gap_without_spin_orbit_coupling_eV": 4.1, "spin_orbit_coupling_included": true, "bare_ionisation_energy_eV": 8.2, "bare_electron_affinity_eV": 3.02}, "film": {"formula": "CoSi2", "space_group": "Fm-3m", "lattice_lengths_A": [5.308, 5.308, 5.308], "face": "(110)", "cells_in_the_ending": 1, "outer_planes_before_relaxing": "CoSi₂, CoSi₂ at 1.9 Å", "on_the_relaxed_bare_face": "each element's outermost atom lies at a depth of 0.0 Å for Co and 0.1 Å for Si", "note": "The lattice lengths are the unstrained crystal's, and the bare levels the strained film's.", "bare_work_function_eV": 5.08}, "fit": "3 cells of CoSi₂(110) on 2 of SrMoO₄(001), with [001] along [100], in 58.1 Å² and 147 atoms; the film is strained by +1.6% and −4.2% in the plane and +1.1% along its normal", "values": {"electron_barrier_eV": 0.75, "hole_barrier_eV": 4.43, "work_of_separation_J_per_m2": 0.63, "shortest_distance_across_A": 1.72, "interface_dipole_eV": 1.3}, "standard_errors": {}, "definitions": {"electron_barrier_eV": "The substrate's conduction edge less the Fermi level.", "hole_barrier_eV": "The Fermi level less the substrate's valence edge.", "work_of_separation_J_per_m2": "The energy to part the interface into two relaxed slabs, with the film still strained.", "shortest_distance_across_A": "The shortest distance between an atom of the substrate and one of the film.", "interface_dipole_eV": "How far joining raises the film's levels against the substrate's, from where a common vacuum level puts them."}, "search": ["the learned potential PET-MAD, with D3's dispersion, relaxed 32 placings, and has a work of separation of 0.77 J/m² for this one", "SrMoO₄ ends, before relaxing and in one cell of its face, in O₂, SrMo at 1.0 Å, O₂ at 2.0 Å, O₂ at 3.0 Å", "CoSi₂ ends, before relaxing and in one cell of its face, in CoSi₂, CoSi₂ at 1.9 Å"], "other_endings": [], "bonding": "shortest distance across 1.72 Å (Si–O, the film's atom first); contacts within 1.17 times their covalent radii and 0.7 Å of both atoms' shortest: Si–O 5.2 per nm² at 1.72–1.76 Å, Co–O 3.4 per nm² at 1.95–2.10 Å, Co–Mo 1.7 per nm² at 2.55 Å, Si–Sr 5.2 per nm² at 3.11–3.36 Å, Co–Sr 1.7 per nm² at 3.70 Å", "structure": {"cell_A": [[5.392, 0.0, 0.0], [0.0, 10.783, 0.0], [0.0, 0.0, 46.08]], "symbols": "O O Sr Mo O O O O Sr Mo O O O O Sr Mo O O O O Sr Mo O O O O Sr Mo O O O O Sr Mo O O O O Sr Mo O O O O Sr Mo O O O O Sr Mo O O O O Sr Mo O O O O Sr Mo O O O O Sr Mo O O O O Sr Mo O O O O Sr Mo O O Co Si Si Co Si Si Co Si Si Co Si Si Co Si Si Co Si Si Co Si Si Co Si Si Co Si Si Co Si Si Co Si Si Co Si Si Co Si Si Co Si Si Co Si Si Co Si Si Co Si Si Co Si Si Co Si Si Co Si Si Co Si Si", "substrate_atoms": 84, "positions_from_the_learned_potential_A": [[0.83, 4.21, 6.64], [4.55, 1.18, 6.64], [2.69, 2.7, 7.61], [5.39, 5.39, 7.63], [4.1, 4.54, 8.55], [1.29, 0.85, 8.55], [1.27, 3.49, 9.57], [4.12, 1.9, 9.57], [2.69, 5.39, 10.53], [5.39, 2.7, 10.53], [4.63, 3.95, 11.51], [0.76, 1.44, 11.51], [3.46, 1.42, 12.53], [1.93, 3.97, 12.53], [5.39, 5.39, 13.52], [2.7, 2.7, 13.52], [1.42, 1.93, 14.5], [3.97, 3.46, 14.5], [3.97, 0.76, 15.51], [1.42, 4.63, 15.51], [5.39, 2.7, 16.49], [2.7, 5.39, 16.49], [1.93, 1.27, 17.47], [3.46, 4.12, 17.47], [0.76, 4.12, 18.48], [4.63, 1.27, 18.48], [2.7, 2.7, 19.46], [5.39, 5.39, 19.46], [4.12, 4.63, 20.44], [1.27, 0.76, 20.44], [1.22, 3.54, 21.51], [4.14, 1.88, 21.45], [2.68, 5.45, 22.42], [5.38, 2.66, 22.42], [4.45, 3.74, 23.56], [0.86, 1.46, 23.37], [3.49, 1.21, 24.42], [1.96, 4.07, 24.5], [0.14, 0.13, 25.32], [3.06, 2.8, 25.1], [1.97, 2.17, 26.64], [4.53, 3.18, 26.33], [0.83, 9.61, 6.64], [4.55, 6.58, 6.64], [2.69, 8.09, 7.61], [5.39, 0.0, 7.63], [4.1, 9.93, 8.55], [1.29, 6.24, 8.55], [1.27, 8.88, 9.57], [4.12, 7.3, 9.57], [2.69, 0.0, 10.53], [5.39, 8.09, 10.53], [4.63, 9.35, 11.51], [0.76, 6.83, 11.51], [3.46, 6.82, 12.53], [1.93, 9.36, 12.53], [5.39, 10.78, 13.52], [2.7, 8.09, 13.52], [1.42, 7.33, 14.5], [3.97, 8.85, 14.5], [3.97, 6.15, 15.51], [1.42, 10.02, 15.51], [5.39, 8.09, 16.49], [2.7, 10.78, 16.49], [1.93, 6.66, 17.47], [3.46, 9.51, 17.47], [0.76, 9.51, 18.48], [4.63, 6.66, 18.48], [2.7, 8.09, 19.46], [5.39, 10.78, 19.46], [4.12, 10.02, 20.44], [1.27, 6.15, 20.44], [1.29, 8.82, 21.49], [4.08, 7.35, 21.51], [2.71, 10.7, 22.38], [5.39, 8.08, 22.45], [4.65, 9.37, 23.43], [0.73, 6.79, 23.43], [3.46, 6.77, 24.62], [1.87, 9.33, 24.52], [0.02, 5.34, 25.37], [2.69, 8.11, 25.51], [1.31, 7.11, 26.43], [4.08, 9.03, 26.22], [3.14, 4.96, 39.44], [4.55, 6.75, 39.38], [1.72, 6.75, 39.38], [0.44, 6.75, 37.48], [1.85, 4.96, 37.56], [4.43, 4.96, 37.56], [3.14, 4.95, 35.66], [4.54, 6.75, 35.62], [1.75, 6.75, 35.62], [0.45, 6.75, 33.75], [1.84, 4.96, 33.75], [4.44, 4.95, 33.75], [3.14, 4.94, 31.85], [4.55, 6.74, 31.86], [1.74, 6.74, 31.86], [0.46, 6.81, 29.9], [1.78, 4.96, 30.02], [4.46, 4.96, 29.98], [3.05, 4.99, 28.24], [4.34, 6.75, 28.25], [1.8, 6.85, 28.06], [3.14, 8.55, 39.44], [4.55, 10.35, 39.38], [1.72, 10.35, 39.38], [0.44, 10.35, 37.48], [1.85, 8.55, 37.56], [4.43, 8.55, 37.56], [3.14, 8.55, 35.66], [4.54, 10.35, 35.62], [1.75, 10.35, 35.62], [0.45, 10.35, 33.75], [1.84, 8.55, 33.75], [4.44, 8.55, 33.75], [3.14, 8.51, 31.85], [4.49, 10.35, 31.93], [1.81, 10.35, 31.94], [0.47, 10.32, 30.16], [1.89, 8.57, 29.96], [4.44, 8.58, 29.99], [3.26, 8.71, 27.92], [4.67, 10.43, 28.29], [1.63, 10.29, 28.19], [3.14, 1.36, 39.44], [4.55, 3.16, 39.38], [1.72, 3.16, 39.38], [0.44, 3.16, 37.48], [1.85, 1.36, 37.56], [4.43, 1.36, 37.56], [3.14, 1.36, 35.66], [4.54, 3.16, 35.62], [1.75, 3.16, 35.62], [0.45, 3.16, 33.75], [1.84, 1.36, 33.75], [4.44, 1.36, 33.75], [3.14, 1.41, 31.86], [4.57, 3.17, 31.84], [1.71, 3.16, 31.83], [0.43, 3.11, 29.81], [1.84, 1.33, 29.98], [4.43, 1.34, 30.01], [3.12, 1.19, 28.1], [4.37, 3.14, 28.07], [1.87, 3.13, 28.11]], "relaxed_positions_A": [[0.83, 4.21, 6.64], [4.55, 1.18, 6.64], [2.69, 2.7, 7.61], [5.39, 5.39, 7.63], [4.1, 4.54, 8.55], [1.29, 0.85, 8.55], [1.27, 3.49, 9.57], [4.12, 1.9, 9.57], [2.69, 5.39, 10.53], [5.39, 2.7, 10.53], [4.63, 3.95, 11.51], [0.76, 1.44, 11.51], [3.46, 1.42, 12.53], [1.93, 3.97, 12.53], [5.39, 5.39, 13.52], [2.7, 2.7, 13.52], [1.42, 1.93, 14.5], [3.97, 3.46, 14.5], [3.97, 0.76, 15.51], [1.42, 4.63, 15.51], [5.39, 2.7, 16.49], [2.7, 5.39, 16.49], [1.93, 1.27, 17.47], [3.46, 4.12, 17.47], [0.76, 4.12, 18.48], [4.63, 1.27, 18.48], [2.7, 2.7, 19.46], [5.39, 5.39, 19.46], [4.12, 4.63, 20.44], [1.27, 0.76, 20.44], [1.21, 3.54, 21.47], [4.12, 1.89, 21.4], [2.69, 5.45, 22.47], [5.37, 2.67, 22.39], [4.44, 3.75, 23.52], [0.8, 1.42, 23.32], [3.47, 1.23, 24.42], [1.93, 4.06, 24.49], [0.15, 0.18, 25.35], [3.06, 2.83, 25.11], [1.96, 2.1, 26.63], [4.6, 3.12, 26.33], [0.83, 9.61, 6.64], [4.55, 6.58, 6.64], [2.69, 8.09, 7.61], [5.39, 0.0, 7.63], [4.1, 9.93, 8.55], [1.29, 6.24, 8.55], [1.27, 8.88, 9.57], [4.12, 7.3, 9.57], [2.69, 0.0, 10.53], [5.39, 8.09, 10.53], [4.63, 9.35, 11.51], [0.76, 6.83, 11.51], [3.46, 6.82, 12.53], [1.93, 9.36, 12.53], [5.39, 10.78, 13.52], [2.7, 8.09, 13.52], [1.42, 7.33, 14.5], [3.97, 8.85, 14.5], [3.97, 6.15, 15.51], [1.42, 10.02, 15.51], [5.39, 8.09, 16.49], [2.7, 10.78, 16.49], [1.93, 6.66, 17.47], [3.46, 9.51, 17.47], [0.76, 9.51, 18.48], [4.63, 6.66, 18.48], [2.7, 8.09, 19.46], [5.39, 10.78, 19.46], [4.12, 10.02, 20.44], [1.27, 6.15, 20.44], [1.28, 8.82, 21.45], [4.09, 7.34, 21.46], [2.7, 10.7, 22.44], [5.39, 8.08, 22.43], [4.65, 9.37, 23.38], [0.71, 6.78, 23.39], [3.44, 6.76, 24.56], [1.85, 9.34, 24.51], [0.01, 5.34, 25.38], [2.69, 8.11, 25.47], [1.31, 7.12, 26.41], [4.13, 8.97, 26.14], [3.17, 4.96, 39.46], [4.58, 6.76, 39.4], [1.75, 6.76, 39.4], [0.47, 6.75, 37.5], [1.88, 4.96, 37.58], [4.46, 4.96, 37.58], [3.17, 4.96, 35.68], [4.57, 6.75, 35.64], [1.78, 6.75, 35.64], [0.48, 6.76, 33.77], [1.87, 4.96, 33.77], [4.47, 4.96, 33.77], [3.17, 4.95, 31.89], [4.58, 6.74, 31.87], [1.77, 6.75, 31.87], [0.49, 6.8, 29.92], [1.82, 4.96, 30.04], [4.47, 4.96, 29.99], [3.06, 4.99, 28.22], [4.36, 6.73, 28.25], [1.81, 6.84, 28.03], [3.17, 8.55, 39.46], [4.58, 10.35, 39.4], [1.75, 10.35, 39.4], [0.47, 10.35, 37.5], [1.88, 8.55, 37.58], [4.46, 8.55, 37.58], [3.17, 8.55, 35.68], [4.57, 10.35, 35.64], [1.78, 10.35, 35.64], [0.48, 10.35, 33.77], [1.87, 8.55, 33.77], [4.47, 8.55, 33.77], [3.18, 8.53, 31.85], [4.53, 10.36, 31.93], [1.84, 10.36, 31.95], [0.52, 10.32, 30.15], [1.93, 8.55, 29.94], [4.47, 8.58, 29.97], [3.29, 8.73, 27.88], [4.7, 10.44, 28.3], [1.68, 10.27, 28.21], [3.17, 1.36, 39.46], [4.58, 3.16, 39.4], [1.75, 3.16, 39.4], [0.47, 3.16, 37.5], [1.88, 1.36, 37.58], [4.46, 1.36, 37.58], [3.17, 1.36, 35.68], [4.57, 3.16, 35.64], [1.78, 3.16, 35.64], [0.48, 3.16, 33.77], [1.87, 1.36, 33.77], [4.47, 1.36, 33.77], [3.17, 1.41, 31.87], [4.59, 3.17, 31.84], [1.74, 3.16, 31.83], [0.46, 3.13, 29.8], [1.87, 1.35, 29.98], [4.46, 1.35, 30.01], [3.15, 1.18, 28.09], [4.39, 3.15, 28.05], [1.86, 3.16, 28.02]], "largest_force_eV_per_A": 0.06}, "run_times": ["structure search with the learned potential PET-MAD and D3 (147 atoms): 243 s on 16 vCPUs (Intel Xeon).", "r²SCAN+rVV10 potentials and edges of a bulk crystal in our DFT code (12 atoms): 10 s on 16 vCPUs (Intel Xeon).", "HSE06 band edges of a bulk crystal in our DFT code (12 atoms): 11 s on 16 vCPUs (AMD EPYC).", "r²SCAN+rVV10 relaxation of a slab in our DFT code, 3 runs (63 to 147 atoms): 72 to 719 s each on 16 vCPUs (Intel Xeon).", "r²SCAN+rVV10 single point of a slab in our DFT code, 3 runs (63 to 147 atoms): 144 to 559 s each on 16 vCPUs (Intel Xeon)."]}